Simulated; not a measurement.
{"series": "Core-level shifts of the host's atoms around a guest on a site of O next to a vacancy of Ge in quartz-type GeO₂", "what_changes": "the guest and the charge, and with them at times the shape or the kind of site", "about": "These values are gathered from the members' own records, and the series may have further members that aren't given here. A pair of members is compared in the methods that have both. The methods disagree on it if two put it in opposite orders, each by more than any stated margin, and it's otherwise too close to tell if one is within that margin. Signs are counted likewise. A percentage is null where the mean size is within the margin. Agreement between methods doesn't show that they're right.", "quantities": [{"quantity": "the O 1s shift of any O that is bonded to H, or else of the defect's own O, or else of the one whose bonds it changes most, or if our count of bonds finds none, of the one within 5.5 Å that has the largest initial-state shift, against its own site in the perfect crystal (or, if it's on none, the mean of the sites), in eV", "methods_and_checks": ["Each is a ΔSCF shift in VASP, with a whole core hole, on r²SCAN's structure in a cell of 126 sites, and is positive for a higher binding energy. A small v is a vacancy. This method missed its lab check: r²SCAN's shifts of hosts' atoms were a mean 56% off those measured for the same bonds at surfaces, at interfaces and in films, mostly too large at charged defects and too small at neutral ones, and its shifts of guests were 89% off. That of Si–H in silicon had the wrong sign, and no metal's line was checked."], "members": [{"member": "F_O–v_Ge(-1)", "note": "The O is part of the defect itself, on no site of O's own or sharing one, and has 1 O at 1.48 Å and 1 Ge at 1.82 Å. Another O's initial-state shift in r²SCAN is the other way, -1.84 eV against this one's +0.81. With the hole the lowest empty level lies only 0.11 eV in r²SCAN and 0.06 eV in PBEsol above the highest filled one, at this k-point, and the far atoms feel only part of the charge that they do of a hole in the perfect crystal (73% in PBEsol). So some charge may have fallen towards that hole, or another final state may lie close by, and this shift is less sure.", "r²SCAN": 0.66, "HSE06": 0.74, "PBEsol": 0.64}, {"member": "F_O–v_Ge(-3)", "note": "The O is part of the defect itself, on no site of O's own or sharing one, and has 2 Ge at 1.75 to 1.90 Å. It was chosen for its initial-state shift. In r²SCAN the core levels of the atoms far from F_O–v_Ge(-3) scatter by 0.18 eV, so its alignment is less sure, and any error in that moves all its shifts alike.", "r²SCAN": -2.9, "HSE06": -2.93, "PBEsol": -2.84}], "agreement": {"margin": 0.1, "all methods": {"on_each_member's_sign": {"agree": 2, "disagree": 0}, "on_each_pair's_order": {"agree": 1, "disagree": 0}}, "HSE06 against r²SCAN": {"on_each_member's_sign": {"agree": 2, "disagree": 0}, "on_each_pair's_order": {"agree": 1, "disagree": 0}, "mean_difference": 0.025, "mean_absolute_difference_as_percent_of_the_mean_size": 3.1, "mean_absolute_difference_in_changes_between_members_as_percent_of_their_mean_size": 3.1}, "PBEsol against r²SCAN": {"on_each_member's_sign": {"agree": 2, "disagree": 0}, "on_each_pair's_order": {"agree": 1, "disagree": 0}, "mean_difference": 0.02, "mean_absolute_difference_as_percent_of_the_mean_size": 2.2, "mean_absolute_difference_in_changes_between_members_as_percent_of_their_mean_size": 2.2}}}, {"quantity": "the Ge 2p shift of the defect's own Ge, or else of the one whose bonds it changes most, or if our count of bonds finds none, of the one within 5.5 Å that has the largest initial-state shift, against its own site in the perfect crystal (or, if it's on none, the mean of the sites), in eV", "methods_and_checks": ["Each is a ΔSCF shift in VASP, with a whole core hole, on r²SCAN's structure in a cell of 126 sites, and is positive for a higher binding energy. A small v is a vacancy. This method missed its lab check: r²SCAN's shifts of hosts' atoms were a mean 56% off those measured for the same bonds at surfaces, at interfaces and in films, mostly too large at charged defects and too small at neutral ones, and its shifts of guests were 89% off. That of Si–H in silicon had the wrong sign, and no metal's line was checked."], "members": [{"member": "F_O–v_Ge(-1)", "note": "The Ge is on or near a site of its own, 1.7 Å from the nearest part of the defect, and has 1 F at 1.72 Å and 3 O at 1.74 to 1.75 Å.", "r²SCAN": -0.08, "HSE06": -0.06, "PBEsol": -0.1}, {"member": "F_O–v_Ge(-3)", "note": "The Ge is on or near a site of its own, 1.7 Å from the nearest part of the defect, and has 1 F at 1.72 Å and 3 O at 1.74 to 1.75 Å. In r²SCAN the core levels of the atoms far from F_O–v_Ge(-3) scatter by 0.18 eV, so its alignment is less sure, and any error in that moves all its shifts alike.", "r²SCAN": -0.87, "HSE06": -0.85, "PBEsol": -0.89}], "agreement": {"margin": 0.1, "all methods": {"on_each_member's_sign": {"agree": 1, "disagree": 0, "too_close_to_tell": 1}, "on_each_pair's_order": {"agree": 1, "disagree": 0}}, "HSE06 against r²SCAN": {"on_each_member's_sign": {"agree": 1, "disagree": 0, "too_close_to_tell": 1}, "on_each_pair's_order": {"agree": 1, "disagree": 0}, "mean_difference": 0.02, "mean_absolute_difference_as_percent_of_the_mean_size": 4.2, "mean_absolute_difference_in_changes_between_members_as_percent_of_their_mean_size": 0.0}, "PBEsol against r²SCAN": {"on_each_member's_sign": {"agree": 1, "disagree": 0, "too_close_to_tell": 1}, "on_each_pair's_order": {"agree": 1, "disagree": 0}, "mean_difference": -0.02, "mean_absolute_difference_as_percent_of_the_mean_size": 4.2, "mean_absolute_difference_in_changes_between_members_as_percent_of_their_mean_size": 0.0}}}]}